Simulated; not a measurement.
{"material": "I-4 ZnAl₂Te₄(100) on I4/mmm K₂MgH₄(001)", "family": "junctions of semiconductors and insulators", "design": {"substrate": "K2MgH4", "film": "ZnAl2Te4", "fit": 1}, "method": "One abrupt interface between two stoichiometric slabs in vacuum, at 0 K, with the film strained to the substrate. Indices are on the axes of each space group's standard setting. Each crystal was relaxed beforehand in r²SCAN+rVV10 in VASP. The learned potential PET-MAD ranked its faces and endings, and with D3 chose the arrangement, and but for magnetic metals and some other magnets set the film's thinning and inner displacements and each slab's far face, which DFT holds as they are. r²SCAN+rVV10 in our DFT code (PAW, 480 eV, dipole correction) relaxed up to 6 Å on each side of the interface, and the same atoms of each slab alone, for up to three pairs of endings. The values are those of the pair with the highest work of separation less the cost of its two cuts, which is the potential's less what the bare slabs gain in DFT. Band edges are those of the unstrained bulk crystals in HSE06, plus any spin–orbit shift from r²SCAN in VASP, lined up by the atoms' potentials in each slab's middle, and followed to the interface along any field there.", "check_against_measurements": {"summary": "The valence offsets were compared with published measurements on 103 pairs, whatever face was measured, and the conduction offsets on 40, many of them derived from measured gaps. They were 0.91 and 0.93 eV off (root mean square). Half of the valence offsets were within 0.38 eV, but 19 missed by over 1 eV, and the worst by 3.9 eV. Sorted afterwards, those with a face that is said to be made neutral by a partly filled plane, or with a warning of a field, did no better than predicting no change, and those with a gap of over 6 eV were about 1.2 eV off. The work and the dipole are unchecked. About a fifth of the library was added after this comparison: most of its magnets, ordered alloys and semimetals, every crystal of over 24 atoms, and those with Pr, Nd or a noble gas.", "properties": {"valence offset": {"bar": "missed, with a mean error in a change of 0.92 eV, against a bar of 0.35 and 1.76 for predicting no change", "least_change_taken_as_resolved": "0.95 eV"}, "conduction offset": {"bar": "missed, with a mean error in a change of 0.70 eV, against a bar of 0.35 and 1.42 for predicting no change", "least_change_taken_as_resolved": "0.95 eV"}}}, "known_limit": "Our DFT code often warns that a k-mesh, which is shifted off Γ, lacks the crystal's symmetry. For 107 bulk crystals with that warning, the HSE06 gaps were within 0.1 eV of VASP's. Its effect on the slabs is untested.", "warnings": ["Nothing tests how far the two crystals would react in time, or whether this interface could be grown. Other faces, endings or oxygen contents can give very different values."], "caution": "Some of these results are doubtful; see the notes after them.", "substrate": {"formula": "K2MgH4", "space_group": "I4/mmm", "lattice_lengths_A": [3.986, 3.986, 13.451], "face": "(001)", "cells_in_the_ending": 1, "outer_planes_before_relaxing": "KH, MgH₂ at 2.0 Å", "on_the_relaxed_bare_face": "each element's outermost atom lies at a depth of 0.0 Å for H, 0.0 Å for K and 2.0 Å for Mg", "hse06_gap_eV": 4.6, "r2scan_rvv10_gap_without_spin_orbit_coupling_eV": 4.06, "spin_orbit_coupling_included": false, "bare_ionisation_energy_eV": 4.19, "bare_electron_affinity_eV": -0.42}, "film": {"formula": "ZnAl2Te4", "space_group": "I-4", "lattice_lengths_A": [6.006, 6.006, 11.836], "face": "(100)", "cells_in_the_ending": 1, "outer_planes_before_relaxing": "Te₂, ZnAl₂ at 1.6 Å (the cut goes through a plane of Te₄, and leaves it partly filled, with Te₂)", "on_the_relaxed_bare_face": "each element's outermost atom lies at a depth of 0.0 Å for Te, 1.5 Å for Al and 2.0 Å for Zn", "note": "The lattice lengths are the unstrained crystal's, and the bare levels the strained film's.", "hse06_gap_eV": 2.2, "r2scan_rvv10_gap_without_spin_orbit_coupling_eV": 2.06, "spin_orbit_coupling_included": true, "bare_ionisation_energy_eV": 6.1, "bare_electron_affinity_eV": 3.9}, "fit": "2 cells of ZnAl₂Te₄(100) on 9 of K₂MgH₄(001), with [010] along [010], in 143.0 Å² and 273 atoms; the film is strained by +1.0% and −0.4% in the plane and −0.2% along its normal", "values": {"valence_offset_eV": -1.33, "conduction_offset_eV": -3.73, "work_of_separation_J_per_m2": 0.13, "shortest_distance_across_A": 3.08, "interface_dipole_eV": 0.58, "alignment": "staggered (type II), with the lower conduction edge in ZnAl₂Te₄ and the higher valence edge in K₂MgH₄"}, "standard_errors": {}, "definitions": {"valence_offset_eV": "The film's valence edge less the substrate's.", "conduction_offset_eV": "The film's conduction edge less the substrate's.", "work_of_separation_J_per_m2": "The energy to part the interface into two relaxed slabs, with the film still strained.", "shortest_distance_across_A": "The shortest distance between an atom of the substrate and one of the film.", "interface_dipole_eV": "How far joining raises the film's levels against the substrate's, from where a common vacuum level puts them."}, "search": ["the learned potential PET-MAD, with D3's dispersion, relaxed 32 placings, and has a work of separation of 0.29 J/m² for this one", "K₂MgH₄ ends, before relaxing and in one cell of its face, in KH, MgH₂ at 2.0 Å", "ZnAl₂Te₄ ends, before relaxing and in one cell of its face, in Te₂, ZnAl₂ at 1.6 Å (the cut goes through a plane of Te₄, and leaves it partly filled, with Te₂)"], "other_endings": [], "bonding": "shortest distance across 3.08 Å (Te–H, the film's atom first); contacts within 1.17 times their covalent radii and 0.7 Å of both atoms' shortest: Te–K 3.5 per nm² at 3.57–3.89 Å", "structure": {"cell_A": [[11.959, 0.0, 0.0], [0.0, 11.959, 0.0], [0.0, 0.0, 51.84]], "symbols": "H K Mg H H K H H K Mg H H K H H K Mg H H K H H K Mg H H K H H K Mg H H K H H K Mg H H K H H K Mg H H K H H K Mg H H K H H K Mg H H K H H K Mg H H K H H K Mg H H K H H K Mg H H K H H K Mg H H K H H K Mg H H K H H K Mg H H K H H K Mg H H K H H K Mg H H K H H K Mg H H K H H K Mg H H K H H K Mg H H K H H K Mg H H K H H K Mg H H K H H K Mg H H K H H K Mg H H K H H K Mg H H K H H K Mg H H K H H K Mg H H K H Te Te Zn Al Al Te Te Te Te Zn Al Al Te Te Te Te Zn Al Al Te Te Te Te Zn Al Al Te Te Te Te Zn Al Al Te Te Te Te Zn Al Al Te Te Te Te Zn Al Al Te Te Te Te Zn Al Al Te Te Te Te Zn Al Al Te Te Te Te Zn Al Al Te Te Te Te Zn Al Al Te Te Te Te Zn Al Al Te Te", "substrate_atoms": 189, "positions_from_the_learned_potential_A": [[11.95, 11.95, 6.54], [1.99, 1.99, 6.58], [11.96, 0.0, 8.52], [1.99, 0.0, 8.53], [0.0, 1.99, 8.54], [1.99, 1.99, 10.45], [11.96, 11.96, 10.52], [1.99, 1.99, 13.22], [0.0, 0.0, 13.27], [1.99, 1.99, 15.22], [0.0, 1.99, 15.22], [1.99, 0.0, 15.22], [0.0, 0.0, 17.17], [1.99, 1.99, 17.22], [0.0, 11.94, 19.89], [2.0, 1.99, 20.0], [0.01, 11.96, 21.91], [2.0, 11.95, 21.85], [0.01, 1.99, 21.84], [1.99, 2.0, 23.87], [3.99, 3.96, 23.83], [11.95, 3.98, 6.54], [1.99, 5.97, 6.58], [11.96, 3.99, 8.52], [1.99, 3.99, 8.53], [0.0, 5.98, 8.54], [1.99, 5.98, 10.45], [11.96, 3.98, 10.52], [1.99, 5.98, 13.22], [0.0, 3.99, 13.27], [1.99, 5.98, 15.22], [0.0, 5.98, 15.22], [1.99, 3.99, 15.22], [0.0, 3.99, 17.17], [1.99, 5.98, 17.22], [0.01, 4.0, 19.87], [2.01, 6.0, 20.03], [0.0, 4.0, 21.87], [2.0, 3.99, 21.85], [0.01, 5.99, 21.87], [1.98, 5.89, 24.0], [4.01, 7.97, 23.94], [11.95, 7.97, 6.54], [1.99, 9.96, 6.58], [11.96, 7.97, 8.52], [1.99, 7.98, 8.53], [0.0, 9.97, 8.54], [1.99, 9.96, 10.45], [11.96, 7.97, 10.52], [1.99, 9.97, 13.22], [0.0, 7.97, 13.27], [1.99, 9.97, 15.22], [0.0, 9.97, 15.22], [1.99, 7.97, 15.22], [0.0, 7.97, 17.17], [1.99, 9.97, 17.22], [0.01, 7.98, 19.92], [2.0, 9.94, 20.03], [0.01, 7.97, 21.98], [2.0, 7.97, 21.93], [0.01, 9.96, 21.91], [2.02, 10.02, 23.97], [4.01, 11.95, 23.78], [3.98, 11.95, 6.54], [5.98, 1.99, 6.58], [3.98, 0.0, 8.52], [5.98, 0.0, 8.53], [3.99, 1.99, 8.54], [5.97, 1.99, 10.45], [3.98, 11.96, 10.52], [5.98, 1.99, 13.22], [3.99, 0.0, 13.27], [5.98, 1.99, 15.22], [3.99, 1.99, 15.22], [5.98, 0.0, 15.22], [3.99, 0.0, 17.17], [5.98, 1.99, 17.22], [3.99, 11.94, 19.87], [5.98, 1.99, 20.0], [4.0, 11.95, 21.88], [5.99, 11.95, 21.84], [3.99, 1.99, 21.83], [5.96, 1.98, 23.91], [8.03, 3.96, 23.78], [3.98, 3.98, 6.54], [5.98, 5.97, 6.58], [3.98, 3.99, 8.52], [5.98, 3.99, 8.53], [3.99, 5.98, 8.54], [5.97, 5.98, 10.45], [3.98, 3.98, 10.52], [5.98, 5.98, 13.22], [3.99, 3.99, 13.27], [5.98, 5.98, 15.22], [3.99, 5.98, 15.22], [5.98, 3.99, 15.22], [3.99, 3.99, 17.17], [5.98, 5.98, 17.22], [3.99, 4.0, 19.88], [5.98, 5.99, 20.03], [4.0, 3.99, 21.91], [5.99, 3.99, 21.86], [4.0, 5.98, 21.91], [6.01, 5.89, 23.96], [7.98, 7.97, 23.93], [3.98, 7.97, 6.54], [5.98, 9.96, 6.58], [3.98, 7.97, 8.52], [5.98, 7.98, 8.53], [3.99, 9.97, 8.54], [5.97, 9.96, 10.45], [3.98, 7.97, 10.52], [5.98, 9.97, 13.22], [3.99, 7.97, 13.27], [5.98, 9.97, 15.22], [3.99, 9.97, 15.22], [5.98, 7.97, 15.22], [3.99, 7.97, 17.17], [5.98, 9.97, 17.22], [3.99, 7.97, 19.92], [5.99, 9.94, 20.03], [4.0, 7.97, 21.98], [5.99, 7.98, 21.92], [4.0, 9.95, 21.9], [6.01, 10.02, 23.97], [7.97, 0.03, 23.82], [7.97, 11.95, 6.54], [9.96, 1.99, 6.58], [7.97, 0.0, 8.52], [9.96, 0.0, 8.53], [7.98, 1.99, 8.54], [9.96, 1.99, 10.45], [7.97, 11.96, 10.52], [9.97, 1.99, 13.22], [7.97, 0.0, 13.27], [9.97, 1.99, 15.22], [7.97, 1.99, 15.22], [9.97, 0.0, 15.22], [7.97, 0.0, 17.17], [9.97, 1.99, 17.22], [7.99, 11.93, 19.88], [9.97, 1.98, 20.0], [7.98, 0.01, 21.9], [9.98, 11.96, 21.87], [7.98, 1.99, 21.82], [10.03, 2.03, 23.94], [11.93, 4.01, 23.76], [7.97, 3.98, 6.54], [9.96, 5.97, 6.58], [7.97, 3.99, 8.52], [9.96, 3.99, 8.53], [7.98, 5.98, 8.54], [9.96, 5.98, 10.45], [7.97, 3.98, 10.52], [9.97, 5.98, 13.22], [7.97, 3.99, 13.27], [9.97, 5.98, 15.22], [7.97, 5.98, 15.22], [9.97, 3.99, 15.22], [7.97, 3.99, 17.17], [9.97, 5.98, 17.22], [7.97, 4.0, 19.87], [9.97, 6.0, 20.02], [7.99, 3.97, 21.89], [9.97, 4.0, 21.81], [7.98, 5.98, 21.89], [9.95, 5.91, 23.95], [11.96, 7.97, 23.93], [7.97, 7.97, 6.54], [9.96, 9.96, 6.58], [7.97, 7.97, 8.52], [9.96, 7.98, 8.53], [7.98, 9.97, 8.54], [9.96, 9.96, 10.45], [7.97, 7.97, 10.52], [9.97, 9.97, 13.22], [7.97, 7.97, 13.27], [9.97, 9.97, 15.22], [7.97, 9.97, 15.22], [9.97, 7.97, 15.22], [7.97, 7.97, 17.17], [9.97, 9.97, 17.22], [7.98, 7.98, 19.92], [9.97, 9.95, 20.03], [7.98, 7.97, 21.97], [9.97, 7.97, 21.92], [7.99, 9.97, 21.91], [9.97, 10.02, 23.93], [0.03, 0.01, 23.84], [0.56, 9.44, 45.3], [3.67, 6.34, 45.21], [1.71, 10.37, 43.28], [2.52, 5.38, 43.2], [5.14, 7.96, 43.79], [3.68, 3.29, 42.21], [0.54, 0.5, 42.18], [0.62, 6.55, 41.97], [3.63, 9.23, 41.96], [5.11, 4.88, 40.58], [5.11, 10.89, 40.58], [2.11, 1.9, 40.57], [0.7, 9.3, 39.17], [3.52, 6.48, 39.15], [3.71, 0.5, 39.01], [0.55, 3.33, 39.0], [2.12, 10.89, 37.59], [2.12, 4.9, 37.59], [5.11, 7.89, 37.58], [3.68, 3.33, 36.17], [0.53, 0.5, 36.15], [0.72, 6.48, 36.02], [3.54, 9.3, 36.0], [5.11, 4.91, 34.59], [5.11, 10.88, 34.59], [2.12, 1.91, 34.59], [0.7, 9.3, 33.18], [3.52, 6.48, 33.16], [3.71, 0.5, 33.02], [0.55, 3.33, 33.01], [2.14, 10.85, 31.64], [2.1, 4.92, 31.62], [5.11, 7.89, 31.62], [3.58, 3.27, 30.21], [0.63, 0.56, 30.2], [0.72, 6.5, 29.99], [3.54, 9.26, 29.95], [5.46, 4.47, 28.95], [4.72, 11.34, 29.01], [2.06, 1.98, 28.44], [3.59, 0.41, 26.99], [0.64, 3.46, 26.91], [6.53, 9.44, 45.3], [9.64, 6.34, 45.21], [7.69, 10.37, 43.28], [8.5, 5.38, 43.2], [11.12, 7.96, 43.79], [9.66, 3.29, 42.21], [6.52, 0.5, 42.18], [6.6, 6.55, 41.97], [9.61, 9.23, 41.96], [11.09, 4.88, 40.58], [11.08, 10.89, 40.58], [8.09, 1.9, 40.57], [6.67, 9.3, 39.17], [9.5, 6.48, 39.15], [9.69, 0.5, 39.01], [6.53, 3.33, 39.0], [8.1, 10.89, 37.59], [8.1, 4.9, 37.59], [11.09, 7.89, 37.58], [9.66, 3.33, 36.17], [6.51, 0.5, 36.15], [6.7, 6.48, 36.02], [9.52, 9.3, 36.0], [11.08, 4.91, 34.59], [11.09, 10.88, 34.59], [8.1, 1.91, 34.59], [6.67, 9.3, 33.18], [9.5, 6.48, 33.16], [9.69, 0.5, 33.02], [6.53, 3.33, 33.01], [8.11, 10.86, 31.64], [8.09, 4.91, 31.62], [11.09, 7.88, 31.62], [9.57, 3.25, 30.22], [6.59, 0.59, 30.23], [6.7, 6.51, 30.01], [9.51, 9.25, 29.97], [11.44, 4.46, 28.93], [10.7, 11.32, 29.0], [8.03, 1.99, 28.44], [9.39, 0.25, 27.02], [6.76, 3.62, 26.95]], "relaxed_positions_A": [[11.95, 11.95, 6.54], [1.99, 1.99, 6.58], [11.96, 0.0, 8.52], [1.99, 0.0, 8.53], [0.0, 1.99, 8.54], [1.99, 1.99, 10.45], [11.96, 11.96, 10.52], [1.99, 1.99, 13.22], [0.0, 0.0, 13.27], [1.99, 1.99, 15.22], [0.0, 1.99, 15.22], [1.99, 0.0, 15.22], [0.0, 0.0, 17.17], [1.99, 1.99, 17.22], [0.01, 11.94, 19.93], [2.0, 1.99, 19.97], [0.01, 11.95, 21.93], [2.01, 11.95, 21.92], [0.01, 1.99, 21.9], [1.99, 2.0, 23.84], [3.98, 3.97, 23.9], [11.95, 3.98, 6.54], [1.99, 5.97, 6.58], [11.96, 3.99, 8.52], [1.99, 3.99, 8.53], [0.0, 5.98, 8.54], [1.99, 5.98, 10.45], [11.96, 3.98, 10.52], [1.99, 5.98, 13.22], [0.0, 3.99, 13.27], [1.99, 5.98, 15.22], [0.0, 5.98, 15.22], [1.99, 3.99, 15.22], [0.0, 3.99, 17.17], [1.99, 5.98, 17.22], [0.01, 4.0, 19.91], [2.01, 5.99, 19.99], [0.01, 4.0, 21.89], [2.0, 3.99, 21.91], [0.01, 5.99, 21.92], [2.0, 5.95, 23.94], [4.01, 7.98, 23.97], [11.95, 7.97, 6.54], [1.99, 9.96, 6.58], [11.96, 7.97, 8.52], [1.99, 7.98, 8.53], [0.0, 9.97, 8.54], [1.99, 9.96, 10.45], [11.96, 7.97, 10.52], [1.99, 9.97, 13.22], [0.0, 7.97, 13.27], [1.99, 9.97, 15.22], [0.0, 9.97, 15.22], [1.99, 7.97, 15.22], [0.0, 7.97, 17.17], [1.99, 9.97, 17.22], [0.01, 7.98, 19.95], [2.0, 9.95, 20.0], [0.01, 7.97, 21.96], [2.0, 7.97, 21.97], [0.01, 9.96, 21.95], [2.0, 9.97, 23.93], [3.98, 11.96, 23.9], [3.98, 11.95, 6.54], [5.98, 1.99, 6.58], [3.98, 0.0, 8.52], [5.98, 0.0, 8.53], [3.99, 1.99, 8.54], [5.97, 1.99, 10.45], [3.98, 11.96, 10.52], [5.98, 1.99, 13.22], [3.99, 0.0, 13.27], [5.98, 1.99, 15.22], [3.99, 1.99, 15.22], [5.98, 0.0, 15.22], [3.99, 0.0, 17.17], [5.98, 1.99, 17.22], [4.0, 11.94, 19.92], [5.99, 1.99, 19.98], [3.99, 11.95, 21.91], [5.99, 11.95, 21.94], [3.99, 1.98, 21.91], [5.96, 1.99, 23.88], [8.01, 3.97, 23.88], [3.98, 3.98, 6.54], [5.98, 5.97, 6.58], [3.98, 3.99, 8.52], [5.98, 3.99, 8.53], [3.99, 5.98, 8.54], [5.97, 5.98, 10.45], [3.98, 3.98, 10.52], [5.98, 5.98, 13.22], [3.99, 3.99, 13.27], [5.98, 5.98, 15.22], [3.99, 5.98, 15.22], [5.98, 3.99, 15.22], [3.99, 3.99, 17.17], [5.98, 5.98, 17.22], [4.0, 3.99, 19.93], [5.98, 5.99, 20.0], [3.99, 3.99, 21.92], [5.99, 3.98, 21.92], [4.0, 5.98, 21.95], [6.0, 5.95, 23.91], [7.98, 7.97, 23.95], [3.98, 7.97, 6.54], [5.98, 9.96, 6.58], [3.98, 7.97, 8.52], [5.98, 7.98, 8.53], [3.99, 9.97, 8.54], [5.97, 9.96, 10.45], [3.98, 7.97, 10.52], [5.98, 9.97, 13.22], [3.99, 7.97, 13.27], [5.98, 9.97, 15.22], [3.99, 9.97, 15.22], [5.98, 7.97, 15.22], [3.99, 7.97, 17.17], [5.98, 9.97, 17.22], [3.99, 7.97, 19.96], [5.99, 9.95, 20.0], [3.99, 7.97, 21.97], [5.99, 7.98, 21.96], [4.0, 9.96, 21.95], [6.0, 9.97, 23.91], [7.98, 0.03, 23.93], [7.97, 11.95, 6.54], [9.96, 1.99, 6.58], [7.97, 0.0, 8.52], [9.96, 0.0, 8.53], [7.98, 1.99, 8.54], [9.96, 1.99, 10.45], [7.97, 11.96, 10.52], [9.97, 1.99, 13.22], [7.97, 0.0, 13.27], [9.97, 1.99, 15.22], [7.97, 1.99, 15.22], [9.97, 0.0, 15.22], [7.97, 0.0, 17.17], [9.97, 1.99, 17.22], [7.98, 11.95, 19.93], [9.97, 1.99, 19.98], [7.99, 0.01, 21.93], [9.98, 11.96, 21.93], [7.98, 1.99, 21.9], [10.02, 2.03, 23.89], [11.95, 4.01, 23.85], [7.97, 3.98, 6.54], [9.96, 5.97, 6.58], [7.97, 3.99, 8.52], [9.96, 3.99, 8.53], [7.98, 5.98, 8.54], [9.96, 5.98, 10.45], [7.97, 3.98, 10.52], [9.97, 5.98, 13.22], [7.97, 3.99, 13.27], [9.97, 5.98, 15.22], [7.97, 5.98, 15.22], [9.97, 3.99, 15.22], [7.97, 3.99, 17.17], [9.97, 5.98, 17.22], [7.97, 3.99, 19.92], [9.97, 6.0, 19.99], [7.98, 3.98, 21.91], [9.98, 3.99, 21.89], [7.98, 5.98, 21.94], [9.96, 5.96, 23.9], [11.96, 7.97, 23.96], [7.97, 7.97, 6.54], [9.96, 9.96, 6.58], [7.97, 7.97, 8.52], [9.96, 7.98, 8.53], [7.98, 9.97, 8.54], [9.96, 9.96, 10.45], [7.97, 7.97, 10.52], [9.97, 9.97, 13.22], [7.97, 7.97, 13.27], [9.97, 9.97, 15.22], [7.97, 9.97, 15.22], [9.97, 7.97, 15.22], [7.97, 7.97, 17.17], [9.97, 9.97, 17.22], [7.98, 7.98, 19.95], [9.97, 9.96, 20.0], [7.98, 7.97, 21.96], [9.97, 7.97, 21.95], [7.98, 9.97, 21.96], [9.97, 9.98, 23.9], [0.03, -0.0, 23.91], [0.55, 9.44, 45.32], [3.66, 6.35, 45.24], [1.7, 10.37, 43.3], [2.52, 5.38, 43.23], [5.13, 7.96, 43.81], [3.67, 3.29, 42.23], [0.53, 0.51, 42.2], [0.61, 6.56, 42.0], [3.62, 9.24, 41.99], [5.1, 4.88, 40.6], [5.1, 10.9, 40.61], [2.1, 1.9, 40.6], [0.69, 9.31, 39.2], [3.51, 6.49, 39.18], [3.7, 0.51, 39.04], [0.54, 3.33, 39.02], [2.11, 10.89, 37.61], [2.11, 4.9, 37.61], [5.1, 7.89, 37.61], [3.68, 3.33, 36.2], [0.52, 0.51, 36.18], [0.71, 6.49, 36.04], [3.53, 9.31, 36.03], [5.1, 4.91, 34.62], [5.1, 10.88, 34.62], [2.11, 1.92, 34.61], [0.69, 9.31, 33.2], [3.51, 6.49, 33.18], [3.7, 0.51, 33.05], [0.54, 3.33, 33.03], [2.12, 10.85, 31.63], [2.11, 4.92, 31.61], [5.11, 7.89, 31.62], [3.57, 3.25, 30.23], [0.66, 0.55, 30.19], [0.69, 6.48, 30.01], [3.54, 9.28, 29.97], [5.49, 4.38, 28.94], [4.65, 11.44, 29.03], [2.08, 1.97, 28.38], [3.61, 0.4, 26.93], [0.62, 3.45, 26.88], [6.53, 9.44, 45.32], [9.64, 6.35, 45.24], [7.68, 10.37, 43.3], [8.49, 5.38, 43.23], [11.11, 7.96, 43.81], [9.65, 3.29, 42.23], [6.51, 0.51, 42.2], [6.59, 6.56, 42.0], [9.6, 9.24, 41.99], [11.08, 4.88, 40.6], [11.08, 10.9, 40.61], [8.08, 1.9, 40.6], [6.67, 9.31, 39.2], [9.49, 6.49, 39.18], [9.68, 0.51, 39.04], [6.52, 3.33, 39.02], [8.09, 10.89, 37.61], [8.09, 4.9, 37.61], [11.08, 7.89, 37.61], [9.66, 3.33, 36.2], [6.5, 0.51, 36.18], [6.69, 6.49, 36.04], [9.51, 9.31, 36.03], [11.08, 4.91, 34.62], [11.08, 10.88, 34.62], [8.09, 1.92, 34.61], [6.67, 9.31, 33.2], [9.49, 6.49, 33.18], [9.68, 0.51, 33.05], [6.52, 3.33, 33.03], [8.09, 10.86, 31.62], [8.09, 4.92, 31.61], [11.09, 7.88, 31.62], [9.57, 3.23, 30.26], [6.6, 0.59, 30.24], [6.67, 6.49, 30.03], [9.52, 9.27, 29.99], [11.47, 4.36, 28.95], [10.66, 11.39, 29.0], [8.04, 1.98, 28.42], [9.37, 0.24, 27.0], [6.8, 3.63, 26.94]], "largest_force_eV_per_A": 0.041}, "notes_on_the_results": {"warnings": ["ZnAl₂Te₄'s bare levels, and so the dipole, are those of its partly filled plane, and may be far from a real surface's. So may the line-up, where the crystals hardly bond."]}, "run_times": ["structure search with the learned potential PET-MAD and D3 (273 atoms): 560 s on 16 vCPUs (AMD EPYC).", "r²SCAN+rVV10 potentials and edges of a bulk crystal in our DFT code, 2 runs (7 atoms): 5 to 11 s each on 16 vCPUs (AMD EPYC, Intel Xeon).", "HSE06 band edges of a bulk crystal in our DFT code, 2 runs (7 atoms): 7 to 9 s each on 16 vCPUs (AMD EPYC).", "r²SCAN+rVV10 relaxation of a slab in our DFT code, 3 runs (84 to 273 atoms): 166 to 1,593 s each on 16 vCPUs (Intel Xeon).", "r²SCAN+rVV10 single point of a slab in our DFT code, 3 runs (84 to 273 atoms): 109 to 354 s each on 16 vCPUs (Intel Xeon)."]}